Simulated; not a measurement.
{"formula": "Mg15ZnO16", "space_group": "P4/mmm", "property": "effective masses", "method": {"name": "r²SCAN without spin–orbit coupling or phonons, as the bare bands' conductivity masses, averaged over each edge's carriers at 300 K", "program": "The DFT code and BoltzTraP2 26.3.1"}, "notes": ["A carrier's mass is the harmonic mean over directions.", "The distance to the next band is the least at one k-point, among the states within 0.1 eV of the edge.", "Values are capped at 50 mₑ. A heavier mass is only rough, and the interpolation's noise can make it far too light.", "The calculated cell is nearly 16 copies of a smaller one. That folds the bands, so the next band can be the same one, brought from another wavevector.", "The remaining notes are on the crystal's structure and ground state.", "The gap in r²SCAN is typically 20 to 30% too narrow, by our tests."], "caution": "Some of these results are doubtful; see the notes after them.", "structure": {"cell": {"a": 5.952, "c": 8.418}, "sites": [["Mg", "1a", 0, 0, 0], ["Mg", "1b", 0, 0, 0.5], ["Mg", "1c", 0.5, 0.5, 0], ["Mg", "2e", 0, 0.5, 0.5], ["Mg", "2f", 0, 0.5, 0], ["Mg", "8r", 0.25, 0.25, 0.2501], ["Zn", "1d", 0.5, 0.5, 0.5], ["O", "2g", 0, 0, 0.2497], ["O", "2h", 0.5, 0.5, 0.2471], ["O", "4i", 0, 0.5, 0.2504], ["O", "4j", 0.2499, 0.2499, 0], ["O", "4k", 0.2474, 0.2474, 0.5]], "relaxed_in": "r²SCAN", "starting_structure": "a guess, made by putting other elements into another crystal's structure, and relaxing or resizing it with learned potentials"}, "values": {"electron_mass_mₑ": 0.38, "electron_masses_by_direction_mₑ": {"in the ab plane": 0.38, "along c": 0.39}, "electron_density_of_states_mass_mₑ": 0.37, "effective_density_of_conduction_states_at_300_K_per_cm3": 5.7e+18, "distance_to_the_next_conduction_band_eV": 2.53, "hole_mass_mₑ": 3.0, "hole_masses_by_direction_mₑ": {"in the ab plane": 2.0, "along c": "over 50"}, "hole_density_of_states_mass_mₑ": 4.5, "effective_density_of_valence_states_at_300_K_per_cm3": 2.4e+20, "distance_to_the_next_valence_band_eV": 0.14}, "ground_state": {"method": "r²SCAN", "program": "dft", "energy_above_hull_meV_per_atom": 6, "magnetic_order": "none"}, "notes_on_the_results": {"notes": ["Holes: 2.05 mₑ in the ab plane and 110 along c, with a harmonic mean of 3.05. Their density-of-states mass, with all bands and valleys, is 4.52 mₑ. At the edge's own wavevector, the next band lies 0.48 eV lower. Among the states within 0.1 eV of the edge, that vertical distance falls to about 0.14 eV."], "on_the_method": {"known_error": "We have no test on bands as narrow as its holes', whose masses depend strongly on the functional, and whose real carriers often hop as small polarons, while in our tests the electrons' masses of 12 semiconductors were 8% off HSE06's."}}, "run_times": {"this_property": ["r²SCAN single point with band energies, 5 runs (32 atoms, 36 k-points): from 6 s (bands at 30 k-points) to 77 s (bands at 320 k-points) on 16 vCPUs, summing to 3.2 min.", "r²SCAN single point with band energies (32 atoms, 36 k-points, bands at 1 k-point): 16 s on 4 vCPUs (Intel Xeon).", "BoltzTraP2, band interpolation and Boltzmann transport (32 atoms, 6 bands, 286 irreducible k-points): 6 s on 4 vCPUs (AMD EPYC).", "Together these used 52 vCPU-minutes."]}}